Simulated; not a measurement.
{"material": "Cmcm ZrSi₂(021) on Pnma BaCu₂Se₂(101)", "family": "metals on semiconductors and insulators", "design": {"substrate": "BaCu2Se2", "film": "ZrSi2", "fit": 1}, "method": "One abrupt interface between two stoichiometric slabs in vacuum, at 0 K, with the film strained to the substrate. Indices are on the axes of each space group's standard setting. Each crystal was relaxed beforehand in r²SCAN+rVV10 in VASP. The learned potential PET-MAD ranked its faces and endings, and with D3 chose the arrangement, and but for magnetic metals and some other magnets set the film's thinning and inner displacements and each slab's far face, which DFT holds as they are. r²SCAN+rVV10 in our DFT code (PAW, 480 eV, dipole correction) relaxed up to 6 Å on each side of the interface, and the same atoms of each slab alone, for up to three pairs of endings. The values are those of the pair with the highest work of separation less the cost of its two cuts, which is the potential's less what the bare slabs gain in DFT. Band edges are those of the unstrained bulk crystals in HSE06, plus any spin–orbit shift from r²SCAN in VASP, lined up by the atoms' potentials in each slab's middle, and followed to the interface along any field there.", "check_against_measurements": {"summary": "The barriers were compared with published measurements on 249 pairs, whatever face was measured and with a pair's two barriers related by its measured gap, and were 0.45 eV off for electrons and 0.53 for holes (root mean square), with the largest misses on wide gaps. Their differences between two substrates under one metal beat predicting none, though for electrons only narrowly without the gaps of over 5 eV, but those between two metals on one substrate didn't: they were 0.44 eV off against 0.38, though 70% of those measured at 0.2 eV or more had the right sign. The works were compared with those of 62 pairs, mostly from liquid drops on ceramics or glass and then raised by 28% (the median by which the solid metals' calculated surface energies exceed their liquids' measured surface tensions), and were 0.76 J/m² too high on average, most of all on nitrides, SiC and diamond, and their differences were worse than predicting none (1.04 against 0.54 J/m²). The dipole is unchecked. Where two metals' barriers were calculated to differ by 0.65 eV or more, the measured difference was typically a third of that, so a ranking of metals is the calculation's, and may not hold in real contacts. The 25 electron barriers that were calculated at 0.6 eV or less, with 1.5 eV or more for holes, were 0.5 eV too low on average. About a fifth of the library was added after this comparison: most of its magnets, ordered alloys and semimetals, every crystal of over 24 atoms, and those with Pr, Nd or a noble gas. Eleven electron barriers with those metals, seven of them Cr's, were then 0.77 eV off, or 0.43 without Cr on BN, which was 2.2 eV too low. Three more were stopped unfinished.", "properties": {"electron barrier": {"bar": "missed, with an error in a change of substrate of 0.63 eV, against a bar of 0.40 and 1.31 for predicting no change", "least_change_taken_as_resolved": "0.65 eV"}, "hole barrier": {"bar": "missed, with an error in a change of substrate of 0.80 eV, against a bar of 0.40 and 1.71 for predicting no change", "least_change_taken_as_resolved": "0.8 eV"}}, "failed": {"a barrier's change between two metals on one substrate": "an error of 0.44 eV, against a bar of 0.40 and 0.38 for predicting no change", "work of separation": "an error in a change of 1.04 J/m², against a bar of 0.45 and 0.54 for predicting no change"}}, "known_limit": "Against measurements of liquid metals on crystals with a gap, this method's works of separation did worse than predicting no change. They are those of ideal, clean faces, and can be many times the measured ones, above all on diamond, SiC and nitrides.", "warnings": ["Nothing tests how far the two crystals would react in time, or whether this interface could be grown. Other faces, endings or oxygen contents can give very different values."], "caution": "Some of these results are doubtful; see the notes after them.", "substrate": {"formula": "BaCu2Se2", "space_group": "Pnma", "lattice_lengths_A": [9.511, 4.175, 10.752], "face": "(101)", "cells_in_the_ending": 1, "outer_planes_before_relaxing": "CuSe, Se at 0.6 Å, BaCu at 1.0 Å, BaCu at 1.8 Å", "on_the_relaxed_bare_face": "each element's outermost atom lies at a depth of 0.0 Å for Se, 0.8 Å for Cu and 1.2 Å for Ba", "hse06_gap_eV": 1.69, "r2scan_rvv10_gap_without_spin_orbit_coupling_eV": 1.0, "spin_orbit_coupling_included": true, "bare_ionisation_energy_eV": 5.06, "bare_electron_affinity_eV": 3.37}, "film": {"formula": "ZrSi2", "space_group": "Cmcm", "lattice_lengths_A": [3.682, 14.811, 3.664], "face": "(021)", "cells_in_the_ending": 1, "outer_planes_before_relaxing": "Si, Si at 0.3 Å, Zr₂ at 1.2 Å, Si at 2.0 Å", "on_the_relaxed_bare_face": "each element's outermost atom lies at a depth of 0.0 Å for Si and 1.1 Å for Zr", "note": "The lattice lengths are the unstrained crystal's, and the bare levels the strained film's.", "bare_work_function_eV": 4.86}, "fit": "4 cells of ZrSi₂(021) on 2 of BaCu₂Se₂(101), with [11-2] along [010], in 119.9 Å² and 256 atoms; the film is strained by +2.9% and −4.3% in the plane and +0.2% along its normal", "values": {"electron_barrier_eV": 0.87, "hole_barrier_eV": 0.82, "work_of_separation_J_per_m2": 1.29, "shortest_distance_across_A": 2.27, "interface_dipole_eV": 0.61}, "standard_errors": {}, "definitions": {"electron_barrier_eV": "The substrate's conduction edge less the Fermi level.", "hole_barrier_eV": "The Fermi level less the substrate's valence edge.", "work_of_separation_J_per_m2": "The energy to part the interface into two relaxed slabs, with the film still strained.", "shortest_distance_across_A": "The shortest distance between an atom of the substrate and one of the film.", "interface_dipole_eV": "How far joining raises the film's levels against the substrate's, from where a common vacuum level puts them."}, "search": ["the learned potential PET-MAD, with D3's dispersion, relaxed 48 placings of 3 pairs of endings, and has a work of separation of 1.45 J/m² for this one", "BaCu₂Se₂ ends, before relaxing and in one cell of its face, in CuSe, Se at 0.6 Å, BaCu at 1.0 Å, BaCu at 1.8 Å", "ZrSi₂ ends, before relaxing and in one cell of its face, in Si, Si at 0.3 Å, Zr₂ at 1.2 Å, Si at 2.0 Å"], "other_endings": ["in the same DFT with BaCu₂Se₂ ending in Se, CuSe at 0.4 Å, Ba at 0.8 Å, Cu at 1.1 Å, which ranks 0.17 J/m² behind: electron barrier 0.75 eV, hole barrier 0.94 eV, dipole +1.05 eV and work of separation 1.13 J/m², with a bare ionisation energy of 4.74 eV for BaCu₂Se₂ and Si–Cu nearest across (its joined cell's furthest atom, of Cu, moved 1.60 Å; less sure, for a rearranged joined cell and the start of a reaction or of mixing)", "in the same DFT with BaCu₂Se₂ ending in Se, BaCu at 1.3 Å, CuSe at 2.2 Å, which ranks 0.37 J/m² behind: electron barrier 0.62 eV, hole barrier 1.07 eV, dipole +0.95 eV and work of separation 0.95 J/m², with a bare ionisation energy of 4.98 eV for BaCu₂Se₂ and Si–Cu nearest across (its joined cell's furthest atom, of Se, moved 2.08 Å; less sure, for a rearranged joined cell and the start of a reaction or of mixing)"], "bonding": "shortest distance across 2.27 Å (Si–Cu, the film's atom first); contacts within 1.17 times their covalent radii and 0.7 Å of both atoms' shortest: Si–Cu 9.2 per nm² at 2.27–2.72 Å, Si–Se 3.3 per nm² at 2.37–2.45 Å, Zr–Cu 5.0 per nm² at 2.80–2.99 Å, Zr–Se 3.3 per nm² at 2.84–3.02 Å, Zr–Ba 0.8 per nm² at 3.81 Å", "structure": {"cell_A": [[-8.351, 0.0, 0.0], [-4.175, -14.354, 0.0], [0.0, 0.0, 56.0]], "symbols": "Se Se Cu Ba Cu Cu Ba Cu Se Se Se Cu Se Ba Cu Cu Ba Se Cu Se Se Se Cu Ba Cu Cu Ba Cu Se Se Se Cu Se Ba Cu Cu Ba Se Cu Se Se Se Cu Ba Cu Cu Ba Cu Se Se Se Cu Se Ba Cu Cu Ba Se Cu Se Se Se Cu Ba Cu Cu Ba Cu Se Se Se Cu Se Ba Cu Cu Ba Se Cu Se Se Se Cu Ba Cu Cu Ba Cu Se Se Se Cu Se Ba Cu Cu Ba Se Cu Se Se Se Cu Ba Cu Cu Ba Cu Se Se Se Cu Se Ba Cu Cu Ba Se Cu Se Se Se Cu Ba Cu Cu Ba Cu Se Se Se Cu Se Ba Cu Cu Ba Se Cu Se Se Se Cu Ba Cu Cu Ba Cu Se Se Se Cu Se Ba Cu Cu Ba Se Cu Se Si Si Zr Zr Si Si Si Si Zr Zr Si Si Si Si Zr Zr Si Si Si Si Zr Zr Si Si Si Si Zr Zr Si Si Si Si Zr Zr Si Si Si Si Zr Zr Si Si Si Si Zr Zr Si Si Si Si Zr Zr Si Si Si Si Zr Zr Si Si Si Si Zr Zr Si Si Si Si Zr Zr Si Si Si Si Zr Zr Si Si Si Si Zr Zr Si Si Si Si Zr Zr Si Si Si Si Zr Zr Si Si", "substrate_atoms": 160, "positions_from_the_learned_potential_A": [[-7.3, -0.42, 7.46], [-5.22, -8.24, 7.77], [-5.21, -13.88, 8.16], [-7.31, -10.73, 8.32], [-5.22, -6.14, 8.88], [-7.31, -7.61, 8.98], [-5.22, -2.52, 9.32], [-7.3, -13.98, 9.76], [-7.31, -5.1, 9.7], [-5.22, -12.49, 10.18], [-7.31, -9.09, 11.01], [-5.22, -10.32, 11.25], [-7.31, -1.35, 11.5], [-5.22, -6.88, 11.96], [-7.31, -3.94, 11.9], [-5.22, -1.38, 12.77], [-7.31, -12.75, 12.82], [-5.22, -3.95, 13.22], [-7.31, -9.25, 13.55], [-5.22, -10.49, 13.78], [-7.31, -7.01, 14.57], [-5.22, -0.1, 14.87], [-5.22, -5.64, 15.06], [-7.31, -2.72, 15.35], [-5.22, -12.12, 15.68], [-7.31, -13.79, 16.17], [-5.22, -8.84, 16.51], [-7.31, -5.92, 16.79], [-7.31, -11.45, 16.98], [-5.22, -4.55, 17.29], [-7.31, -1.06, 18.08], [-5.22, -2.3, 18.3], [-7.31, -7.61, 18.63], [-5.22, -13.16, 19.03], [-7.31, -10.17, 19.09], [-5.22, -7.69, 19.89], [-7.31, -4.7, 19.95], [-5.22, -10.25, 20.34], [-7.31, -1.2, 20.67], [-5.22, -2.44, 20.9], [-7.31, -13.31, 21.69], [-5.22, -6.4, 22.0], [-5.22, -11.94, 22.19], [-7.31, -9.02, 22.47], [-5.22, -4.06, 22.81], [-7.31, -5.74, 23.3], [-5.22, -0.78, 23.63], [-7.31, -12.22, 23.91], [-7.31, -3.4, 24.1], [-5.22, -10.85, 24.41], [-7.31, -7.36, 25.2], [-5.22, -8.6, 25.43], [-7.31, -13.91, 25.76], [-5.22, -5.1, 26.16], [-7.31, -2.12, 26.21], [-5.22, -13.99, 27.01], [-7.31, -11.0, 27.07], [-5.22, -2.19, 27.47], [-7.31, -7.5, 27.8], [-5.22, -8.74, 28.03], [-7.31, -5.25, 28.81], [-5.22, -12.7, 29.12], [-5.22, -3.89, 29.31], [-7.31, -0.97, 29.6], [-5.27, -10.33, 29.94], [-7.29, -12.03, 30.37], [-5.25, -7.1, 30.85], [-7.31, -4.25, 31.08], [-7.32, -9.79, 31.32], [-5.23, -2.82, 31.49], [-7.26, -13.67, 32.35], [-5.25, -0.48, 32.18], [-7.39, -5.93, 32.97], [-5.26, -11.36, 33.41], [-6.36, -6.3, 35.1], [-2.99, -5.41, 35.56], [-7.38, -2.95, 34.07], [-4.86, -8.67, 35.21], [-7.54, -13.63, 34.91], [-5.55, -0.43, 34.61], [-3.12, -0.42, 7.46], [-9.4, -8.24, 7.77], [-9.38, -13.88, 8.16], [-3.13, -10.73, 8.32], [-9.4, -6.14, 8.88], [-3.14, -7.61, 8.98], [-1.05, -2.52, 9.32], [-11.48, -13.98, 9.76], [-3.13, -5.1, 9.7], [-9.39, -12.49, 10.18], [-3.13, -9.09, 11.01], [-9.4, -10.32, 11.25], [-3.13, -1.35, 11.5], [-9.4, -6.88, 11.96], [-3.13, -3.94, 11.9], [-1.04, -1.38, 12.77], [-11.48, -12.75, 12.82], [-9.39, -3.95, 13.22], [-3.13, -9.25, 13.55], [-9.39, -10.49, 13.78], [-3.13, -7.01, 14.57], [-1.04, -0.1, 14.87], [-9.39, -5.64, 15.06], [-3.13, -2.72, 15.35], [-9.39, -12.12, 15.68], [-11.48, -13.79, 16.17], [-9.39, -8.84, 16.51], [-3.13, -5.92, 16.79], [-11.48, -11.45, 16.98], [-9.39, -4.55, 17.29], [-3.13, -1.06, 18.08], [-1.04, -2.3, 18.3], [-3.13, -7.61, 18.63], [-9.39, -13.16, 19.03], [-3.13, -10.17, 19.09], [-9.39, -7.69, 19.89], [-3.13, -4.7, 19.95], [-9.39, -10.25, 20.34], [-3.13, -1.2, 20.67], [-1.04, -2.44, 20.9], [-11.48, -13.31, 21.69], [-9.39, -6.4, 22.0], [-9.39, -11.94, 22.19], [-3.13, -9.02, 22.47], [-9.39, -4.06, 22.81], [-3.13, -5.74, 23.3], [-1.04, -0.78, 23.63], [-11.48, -12.22, 23.91], [-3.13, -3.4, 24.1], [-9.39, -10.85, 24.41], [-3.13, -7.36, 25.2], [-9.39, -8.6, 25.43], [-11.48, -13.91, 25.76], [-9.39, -5.1, 26.16], [-3.13, -2.12, 26.21], [-9.39, -13.99, 27.01], [-11.48, -11.0, 27.07], [-1.04, -2.19, 27.47], [-3.13, -7.5, 27.8], [-9.39, -8.74, 28.03], [-3.13, -5.25, 28.81], [-9.39, -12.7, 29.12], [-9.39, -3.89, 29.31], [-3.13, -0.97, 29.6], [-9.35, -10.34, 29.91], [-11.49, -11.99, 30.33], [-9.39, -7.14, 30.81], [-3.1, -4.34, 31.08], [-3.19, -9.69, 31.32], [-1.01, -2.77, 31.48], [-11.49, -13.53, 32.22], [-0.97, -0.45, 32.31], [-3.08, -5.87, 33.07], [-9.41, -11.4, 33.28], [-3.09, -8.32, 33.35], [-8.91, -5.96, 34.99], [-3.08, -2.68, 33.89], [-9.59, -8.74, 34.83], [-11.45, -13.16, 35.3], [-0.92, -0.27, 35.02], [-3.95, -10.84, 48.54], [-8.67, -11.64, 48.05], [-6.13, -12.23, 47.49], [-11.15, -13.02, 47.29], [-8.51, -13.59, 46.59], [-4.16, -10.8, 46.21], [-10.36, -11.27, 45.3], [-7.16, -12.03, 44.88], [-4.56, -12.61, 44.21], [-9.51, -13.39, 43.93], [-5.85, -10.37, 43.26], [-10.98, -11.16, 42.93], [-8.86, -11.61, 41.97], [-5.63, -12.39, 41.64], [-11.37, -12.95, 40.95], [-6.93, -10.16, 40.65], [-4.31, -10.71, 39.97], [-9.44, -11.5, 39.59], [-7.32, -11.94, 38.62], [-4.04, -12.69, 38.34], [-9.73, -13.32, 37.63], [-5.35, -10.46, 37.39], [-11.23, -11.27, 36.66], [-7.49, -11.8, 36.26], [-0.82, -0.08, 48.54], [-5.54, -0.87, 48.05], [-3.0, -1.47, 47.49], [-8.02, -2.25, 47.29], [-5.37, -2.83, 46.59], [-1.03, -0.03, 46.21], [-7.23, -0.5, 45.3], [-4.03, -1.26, 44.88], [-1.43, -1.84, 44.21], [-6.38, -2.62, 43.93], [-6.89, -13.96, 43.26], [-7.85, -0.39, 42.93], [-5.73, -0.84, 41.97], [-2.5, -1.63, 41.64], [-8.23, -2.2, 40.97], [-7.96, -13.72, 40.69], [-5.36, -14.33, 40.03], [-6.33, -0.72, 39.62], [-4.17, -1.19, 38.8], [-0.94, -2.06, 38.38], [-6.62, -2.63, 37.76], [-6.39, -14.14, 37.49], [-7.95, -0.44, 37.09], [-4.34, -1.19, 36.45], [-1.87, -3.67, 48.54], [-6.58, -4.46, 48.05], [-4.04, -5.06, 47.49], [-9.06, -5.84, 47.29], [-6.42, -6.41, 46.59], [-2.07, -3.62, 46.21], [-8.27, -4.09, 45.3], [-5.08, -4.85, 44.88], [-2.47, -5.43, 44.21], [-7.43, -6.21, 43.93], [-3.76, -3.2, 43.26], [-8.89, -3.98, 42.93], [-6.77, -4.43, 41.97], [-3.55, -5.22, 41.64], [-9.27, -5.81, 40.97], [-4.85, -3.0, 40.69], [-2.23, -3.59, 40.07], [-7.38, -4.34, 39.64], [-5.25, -4.83, 38.68], [-1.98, -5.51, 38.45], [-7.71, -6.12, 37.69], [-3.29, -3.33, 37.56], [-9.23, -4.09, 36.66], [-5.31, -4.64, 36.28], [-2.91, -7.26, 48.54], [-7.63, -8.05, 48.05], [-5.08, -8.64, 47.49], [-10.11, -9.43, 47.29], [-7.46, -10.0, 46.59], [-3.12, -7.21, 46.21], [-9.32, -7.68, 45.3], [-6.12, -8.44, 44.88], [-3.52, -9.02, 44.21], [-8.47, -9.8, 43.93], [-4.81, -6.78, 43.26], [-9.94, -7.57, 42.93], [-7.81, -8.02, 41.97], [-4.59, -8.81, 41.64], [-10.32, -9.39, 40.93], [-5.88, -6.59, 40.68], [-3.27, -7.18, 39.98], [-8.42, -7.94, 39.59], [-6.31, -8.37, 38.65], [-3.02, -9.19, 38.33], [-8.82, -9.76, 37.52], [-4.35, -7.0, 37.42], [-10.09, -7.3, 36.67], [-6.96, -8.26, 36.26]], "relaxed_positions_A": [[-7.3, -0.42, 7.46], [-5.22, -8.24, 7.77], [-5.21, -13.88, 8.16], [-7.31, -10.73, 8.32], [-5.22, -6.14, 8.88], [-7.31, -7.61, 8.98], [-5.22, -2.52, 9.32], [-7.3, -13.98, 9.76], [-7.31, -5.1, 9.7], [-5.22, -12.49, 10.18], [-7.31, -9.09, 11.01], [-5.22, -10.32, 11.25], [-7.31, -1.35, 11.5], [-5.22, -6.88, 11.96], [-7.31, -3.94, 11.9], [-5.22, -1.38, 12.77], [-7.31, -12.75, 12.82], [-5.22, -3.95, 13.22], [-7.31, -9.25, 13.55], [-5.22, -10.49, 13.78], [-7.31, -7.01, 14.57], [-5.22, -0.1, 14.87], [-5.22, -5.64, 15.06], [-7.31, -2.72, 15.35], [-5.22, -12.12, 15.68], [-7.31, -13.79, 16.17], [-5.22, -8.84, 16.51], [-7.31, -5.92, 16.79], [-7.31, -11.45, 16.98], [-5.22, -4.55, 17.29], [-7.31, -1.06, 18.08], [-5.22, -2.3, 18.3], [-7.31, -7.61, 18.63], [-5.22, -13.16, 19.03], [-7.31, -10.17, 19.09], [-5.22, -7.69, 19.89], [-7.31, -4.7, 19.95], [-5.22, -10.25, 20.34], [-7.31, -1.2, 20.67], [-5.22, -2.44, 20.9], [-7.31, -13.31, 21.69], [-5.22, -6.4, 22.0], [-5.22, -11.94, 22.19], [-7.31, -9.02, 22.47], [-5.22, -4.06, 22.81], [-7.31, -5.74, 23.3], [-5.22, -0.78, 23.63], [-7.31, -12.22, 23.91], [-7.31, -3.4, 24.1], [-5.22, -10.85, 24.41], [-7.31, -7.36, 25.2], [-5.22, -8.6, 25.43], [-7.31, -13.91, 25.76], [-5.22, -5.1, 26.16], [-7.31, -2.12, 26.21], [-5.22, -13.99, 27.01], [-7.31, -11.0, 27.07], [-5.22, -2.19, 27.47], [-7.31, -7.5, 27.8], [-5.22, -8.74, 28.03], [-7.31, -5.25, 28.81], [-5.22, -12.7, 29.12], [-5.22, -3.89, 29.31], [-7.31, -0.97, 29.6], [-5.27, -10.35, 29.95], [-7.28, -12.0, 30.39], [-5.25, -7.08, 30.86], [-7.33, -4.24, 31.07], [-7.32, -9.76, 31.32], [-5.25, -2.83, 31.49], [-7.27, -13.66, 32.31], [-5.27, -0.49, 32.16], [-7.38, -5.9, 32.99], [-5.24, -11.38, 33.43], [-6.32, -6.31, 35.12], [-3.02, -5.4, 35.55], [-7.41, -2.93, 34.09], [-4.85, -8.68, 35.24], [-7.55, -13.67, 35.03], [-5.53, -0.42, 34.57], [-3.12, -0.42, 7.46], [-9.4, -8.24, 7.77], [-9.38, -13.88, 8.16], [-3.13, -10.73, 8.32], [-9.4, -6.14, 8.88], [-3.14, -7.61, 8.98], [-1.05, -2.52, 9.32], [-11.48, -13.98, 9.76], [-3.13, -5.1, 9.7], [-9.39, -12.49, 10.18], [-3.13, -9.09, 11.01], [-9.4, -10.32, 11.25], [-3.13, -1.35, 11.5], [-9.4, -6.88, 11.96], [-3.13, -3.94, 11.9], [-1.04, -1.38, 12.77], [-11.48, -12.75, 12.82], [-9.39, -3.95, 13.22], [-3.13, -9.25, 13.55], [-9.39, -10.49, 13.78], [-3.13, -7.01, 14.57], [-1.04, -0.1, 14.87], [-9.39, -5.64, 15.06], [-3.13, -2.72, 15.35], [-9.39, -12.12, 15.68], [-11.48, -13.79, 16.17], [-9.39, -8.84, 16.51], [-3.13, -5.92, 16.79], [-11.48, -11.45, 16.98], [-9.39, -4.55, 17.29], [-3.13, -1.06, 18.08], [-1.04, -2.3, 18.3], [-3.13, -7.61, 18.63], [-9.39, -13.16, 19.03], [-3.13, -10.17, 19.09], [-9.39, -7.69, 19.89], [-3.13, -4.7, 19.95], [-9.39, -10.25, 20.34], [-3.13, -1.2, 20.67], [-1.04, -2.44, 20.9], [-11.48, -13.31, 21.69], [-9.39, -6.4, 22.0], [-9.39, -11.94, 22.19], [-3.13, -9.02, 22.47], [-9.39, -4.06, 22.81], [-3.13, -5.74, 23.3], [-1.04, -0.78, 23.63], [-11.48, -12.22, 23.91], [-3.13, -3.4, 24.1], [-9.39, -10.85, 24.41], [-3.13, -7.36, 25.2], [-9.39, -8.6, 25.43], [-11.48, -13.91, 25.76], [-9.39, -5.1, 26.16], [-3.13, -2.12, 26.21], [-9.39, -13.99, 27.01], [-11.48, -11.0, 27.07], [-1.04, -2.19, 27.47], [-3.13, -7.5, 27.8], [-9.39, -8.74, 28.03], [-3.13, -5.25, 28.81], [-9.39, -12.7, 29.12], [-9.39, -3.89, 29.31], [-3.13, -0.97, 29.6], [-9.34, -10.37, 29.93], [-11.5, -11.93, 30.34], [-9.39, -7.12, 30.84], [-3.11, -4.33, 31.08], [-3.18, -9.65, 31.31], [-1.04, -2.78, 31.49], [-11.51, -13.53, 32.17], [-0.98, -0.45, 32.29], [-3.1, -5.86, 33.07], [-9.41, -11.42, 33.33], [-3.08, -8.32, 33.38], [-8.9, -6.0, 34.98], [-3.13, -2.65, 33.92], [-9.56, -8.72, 34.81], [-11.42, -13.17, 35.37], [-0.92, -0.23, 35.03], [-3.95, -10.83, 48.6], [-8.67, -11.63, 48.11], [-6.12, -12.22, 47.54], [-11.15, -13.01, 47.35], [-8.5, -13.58, 46.65], [-4.16, -10.79, 46.27], [-10.36, -11.26, 45.36], [-7.16, -12.02, 44.94], [-4.56, -12.59, 44.27], [-9.51, -13.38, 43.99], [-5.85, -10.36, 43.32], [-10.98, -11.14, 42.98], [-8.85, -11.6, 42.03], [-5.63, -12.38, 41.7], [-11.35, -12.94, 40.99], [-6.92, -10.15, 40.69], [-4.3, -10.71, 40.01], [-9.43, -11.48, 39.64], [-7.32, -11.95, 38.67], [-4.04, -12.7, 38.36], [-9.7, -13.31, 37.7], [-5.37, -10.47, 37.43], [-11.2, -11.26, 36.71], [-7.51, -11.8, 36.31], [-0.82, -0.07, 48.6], [-5.53, -0.86, 48.11], [-2.99, -1.46, 47.54], [-8.01, -2.24, 47.35], [-5.37, -2.81, 46.65], [-1.03, -0.02, 46.27], [-7.23, -0.49, 45.36], [-4.03, -1.25, 44.94], [-1.43, -1.83, 44.27], [-6.38, -2.61, 43.99], [-6.89, -13.95, 43.32], [-7.85, -0.38, 42.98], [-5.72, -0.83, 42.03], [-2.5, -1.62, 41.7], [-8.21, -2.19, 41.01], [-7.97, -13.72, 40.74], [-5.36, -14.35, 40.09], [-6.32, -0.71, 39.68], [-4.15, -1.2, 38.86], [-0.92, -2.06, 38.37], [-6.54, -2.59, 37.79], [-6.39, -14.16, 37.54], [-7.94, -0.46, 37.07], [-4.38, -1.17, 36.52], [-1.86, -3.66, 48.6], [-6.58, -4.45, 48.11], [-4.04, -5.05, 47.54], [-9.06, -5.83, 47.35], [-6.41, -6.4, 46.65], [-2.07, -3.61, 46.27], [-8.27, -4.08, 45.36], [-5.07, -4.84, 44.94], [-2.47, -5.42, 44.27], [-7.42, -6.2, 43.99], [-3.76, -3.19, 43.32], [-8.89, -3.97, 42.98], [-6.77, -4.42, 42.03], [-3.54, -5.21, 41.7], [-9.24, -5.78, 41.02], [-4.84, -2.99, 40.74], [-2.22, -3.58, 40.1], [-7.34, -4.32, 39.68], [-5.22, -4.83, 38.71], [-1.97, -5.53, 38.47], [-7.69, -6.11, 37.71], [-3.28, -3.32, 37.61], [-9.24, -4.13, 36.69], [-5.34, -4.62, 36.29], [-2.91, -7.24, 48.6], [-7.62, -8.04, 48.11], [-5.08, -8.63, 47.54], [-10.1, -9.42, 47.35], [-7.46, -9.99, 46.65], [-3.11, -7.2, 46.27], [-9.31, -7.67, 45.36], [-6.12, -8.43, 44.94], [-3.51, -9.01, 44.27], [-8.47, -9.79, 43.99], [-4.8, -6.77, 43.32], [-9.93, -7.56, 42.98], [-7.81, -8.01, 42.03], [-4.59, -8.79, 41.7], [-10.3, -9.37, 40.98], [-5.88, -6.58, 40.71], [-3.27, -7.19, 40.03], [-8.41, -7.92, 39.63], [-6.29, -8.37, 38.69], [-3.02, -9.17, 38.33], [-8.79, -9.74, 37.55], [-4.34, -6.99, 37.46], [-10.08, -7.26, 36.68], [-6.93, -8.24, 36.3]], "largest_force_eV_per_A": 0.059}, "notes_on_the_results": {"warnings": ["The joined cell has rearranged, moving an atom of Cu in BaCu₂Se₂ by 2.9 Å, and another search could end elsewhere.", "The crystals have begun to react or mix, and the values include that. These atoms have lost at least half of their shortest bonds to their own crystal, and are bonded to the other: 2 Cu of BaCu₂Se₂ (from Se to Si)."]}, "run_times": ["structure search with the learned potential PET-MAD and D3 (256 atoms): 716 s on 16 vCPUs (AMD EPYC).", "r²SCAN+rVV10 potentials and edges of a bulk crystal in our DFT code (20 atoms): 10 s on 16 vCPUs (AMD EPYC).", "HSE06 band edges of a bulk crystal in our DFT code (20 atoms): 23 s on 60 vCPUs (AMD EPYC).", "r²SCAN+rVV10 relaxation of a slab in our DFT code, 7 runs (96 to 256 atoms): 107 to 2,716 s each on 16 vCPUs (AMD EPYC, Intel Xeon).", "r²SCAN+rVV10 single point of a slab in our DFT code, 3 runs (256 atoms): 403 to 674 s each on 60 vCPUs (AMD EPYC, Intel Xeon).", "r²SCAN+rVV10 single point of a slab in our DFT code, 4 runs (96 to 160 atoms): 24 to 525 s each on 16 vCPUs (AMD EPYC)."]}